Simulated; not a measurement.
{"property": "local vibrational modes of a defect", "host": "Hf₀.₅Zr₀.₅O₂ in hafnia's polar orthorhombic form, with Hf and Zr in alternate (001) planes", "formula": "HfZrO4", "defect": "Si on a site of Hf paired with Si on a site of Hf", "symbol": "Si_Hf–Si_Hf", "charge": "0", "space_group_of_the_host": "Pc", "series": ["Local modes of Si on a site of Hf paired with another defect, in Hf₀.₅Zr₀.₅O₂ in hafnia's polar orthorhombic form, with Hf and Zr in alternate (001) planes", "Local modes of Si_Hf–Si_Hf in Hf₀.₅Zr₀.₅O₂ in hafnia's polar orthorhombic form, with Hf and Zr in alternate (001) planes, by charge", "Local modes of Si_Hf–Si_Hf(0) across hosts"], "method": "Every value is calculated by DFT, and not measured, in the plane-wave PAW program VASP 6.6.1, and is in the meta-GGA r²SCAN unless it's under another method's name. The cell has 144 sites, on the lattice of r²SCAN in our DFT code, with one mean-value k-point, a cutoff of 500 eV and the PAW files Hf_sv_GW, O_GW_new, Si and Zr_sv_GW. Each run began with a rough one in PBEsol. The form and spin that it starts from were the lowest at this charge in HSE06, in a search of many sites, shapes and spins in our DFT code, on an earlier build, in which this charge is stable for some Fermi levels. That leaves out states whose carrier spreads into the host's bands. Such a search misses a lower form in about 4% of cases. r²SCAN relaxed that start, and moved each light atom (Si#2 and Si#1) by ±0.02 Å along three axes. The other force constants began as the perfect supercell's in r²SCAN, with guessed springs for new bonds. Those that a local mode needs were then calculated, by further moves along it, until at least 95% of it lay along calculated moves. That analysis is by our own code. To compare methods, r²SCAN, the screened hybrid HSE06 and the GGAs PBEsol and RPBE were each set to relax the defect in a cell of 96 sites with one k-point, and to move it there along the highest of those modes, up to three (only the highest of a degenerate set), allowing for a small change in their shape. All keep that one lattice. Each method's own would change its values. There is no dispersion term, spin–orbit coupling, temperature or zero-point expansion of the lattice.", "lab_check": "For modes of heavier atoms, r²SCAN passed a check against 45 measured lines in semiconductors, with none in an oxide. It found no mode for one. Its harmonic values of the rest were 2.0% off on average and 9% at worst, and its changes between defects in one host were 8% off, with the right sign in 269 of the 270 that were over 3%. HSE06 was about 2% off, and PBEsol and RPBE 3 to 4% too low. Over both H and heavier atoms, 45 isotope shifts were 4.6% off. Most of the measured lines were read in abstracts, reviews and tables, and no mode in a gap of the host's bands was among them.", "known_error": "Most defects' modes in such crystals differ by under 3% between this cell and a smaller one. But among those for which the smaller was given up, as here, they differed by up to 15%, and no cell larger than this one was tried. Harder PAW files at 950 eV changed 115 defects' modes by 0.5% on average and 7% at most. Moving every atom changed three defects' by at most 0.2%. A mode near a band's edge can count as local in one cell and not in another, and one can be missed if it's weakly localised, above all in a gap, or if it lies mostly on a displaced neighbour. Under 1,000 cm⁻¹ HSE06's values, which come from its forces, are now and then rough. ", "definitions": "A local mode here lies outside the perfect crystal's phonon bands (over 1% above their top, or in a gap and 2.5% clear of them), and has at least 30% of its kinetic energy on the light atoms and their neighbours. The defect's other atoms may have modes of their own, which are given apart, and only where they were calculated and lie over 2% above the bands. The point group is that of the atoms within about 3 Å of the defect, to 0.05 Å. Modes that it makes degenerate are given as one, at their mean, since the cell's shape and its k-points can split them, and can lower the point group too. Wavenumbers are harmonic unless they're called anharmonic, and are for each element's commonest isotope. Whether a mode shows in infrared absorption or Raman scattering isn't calculated. A light atom's force constants and own wavenumbers are with every other atom held, along its three principal axes, and aren't lines of a spectrum. Its quartiles are those of the wavenumbers among which its kinetic energy along that axis is shared once all atoms move. Inside the host's bands these are rough, since they rest mostly on the perfect crystal's force constants, and are no sharp lines. A small v is a vacancy.", "notes": ["A smaller cell, of 96 sites, was tried first and given up. A light atom's bond came out 1.6% off the search's."], "structure_in_r²SCAN": {"shape": "One Si lies 0.30 Å from a 7-fold site of Hf, with 5 O at 1.71 to 1.86 Å. One Si lies on a 7-fold site of Hf, with 5 O at 1.70 to 1.87 Å. Those two atoms are 3.91 Å apart. Of the host's other atoms, these have drawn apart: Hf–O from 2.25 to 2.96 Å.", "point_group": "C1", "atoms_Å": {"Si#1": "0.000 0.000 0.000", "Si#2": "-2.681 -2.849 -0.079", "O#3": "-3.630 -4.090 -0.742", "O#4": "-0.971 1.193 -0.749", "O#5": "-2.296 -1.781 -1.362", "O#6": "0.427 0.750 1.538", "O#7": "-2.231 -3.469 1.510", "O#8": "0.394 -1.186 -1.250", "O#9": "-1.191 -1.018 0.924", "O#10": "-3.859 -1.730 0.802", "O#11": "1.537 0.771 -0.703", "O#12": "-1.116 -3.660 -0.692", "O#13": "-4.721 -1.293 -1.610"}, "largest_force_left_eV/Å": 0.005}, "electrons_in_r²SCAN": {"net_spin_μB": 0, "least_gap_within_one_spin_at_the_k_point_eV": 4.26, "energies_of_other_net_spins_above_it_unrelaxed_with_96_sites_and_one_k_point_eV": {"2 μB": 4.46}}, "top_of_the_host's_phonon_bands_in_r²SCAN": "784 cm⁻¹, from the force constants of a perfect cell of 144 sites. Those lack the long-range field of the longest longitudinal optical waves, which may lie higher, or in a gap. Without that field a gap among the optical bands can also close, and a mode in it then isn't listed.", "local_modes": [{"r²SCAN_wavenumber_cm⁻¹": 828, "degeneracy": 1, "lies": "6% above the host's phonon bands, but so near them that the longest longitudinal optical waves, which the cell lacks, may reach it", "motion": "It's mostly a motion of other atoms, with under a tenth of its kinetic energy on Si#2 and Si#1.", "shares_of_its_kinetic_energy": {"O#5": 0.54, "O#12": 0.2, "O#3": 0.06, "Si#2": 0.05, "O#13": 0.03}, "moves_for_a_longest_of_1": {"Si#1": "0.01 -0.06 0.03", "Si#2": "0.03 -0.10 0.22", "O#3": "-0.24 -0.23 -0.09", "O#4": "-0.05 0.05 -0.05", "O#5": "-0.20 0.75 -0.64", "O#7": "0.00 -0.04 0.04", "O#9": "0.04 0.06 0.02", "O#10": "-0.06 0.07 0.02", "O#12": "0.38 -0.46 0.11", "O#13": "0.20 0.05 -0.10"}, "changes_of_bonds_with_those_moves": {"Si#2–O#3": 0.36, "Si#2–O#5": 1.11, "Si#2–O#7": -0.18, "Si#2–O#12": 0.5, "Si#1–O#4": 0.14}, "isotopes_in_r²SCAN": [{"change": "³⁰Si in place of ²⁸Si at Si#2 and Si#1", "wavenumber_cm⁻¹": 827, "shift_cm⁻¹": -1.4}, {"change": "¹⁸O in place of ¹⁶O at O#5", "wavenumber_cm⁻¹": 806, "shift_cm⁻¹": -22.2}], "by_method_with_96_sites_and_one_k_point_cm⁻¹": {"r²SCAN": 833, "HSE06": 833, "PBEsol": 808, "RPBE": 821}, "methods'_range_as_%_of_their_mean": 3.1}, {"r²SCAN_wavenumber_cm⁻¹": 795, "degeneracy": 1, "lies": "1% above the host's phonon bands, but so near them that the longest longitudinal optical waves, which the cell lacks, may reach it", "motion": "It mainly stretches O#3–Si#2.", "shares_of_its_kinetic_energy": {"O#3": 0.24, "Si#2": 0.12, "O#8": 0.1, "O#11": 0.06, "O#13": 0.04, "O#5": 0.02, "O#4": 0.02}, "moves_for_a_longest_of_1": {"Si#1": "-0.10 -0.02 -0.10", "Si#2": "0.28 0.44 -0.05", "O#3": "-0.66 -0.71 -0.26", "O#4": "0.25 -0.16 0.07", "O#5": "-0.07 -0.16 0.25", "O#6": "0.05 -0.08 -0.03", "O#7": "0.00 -0.14 0.16", "O#8": "0.23 0.49 0.36", "O#9": "0.13 0.08 0.00", "O#10": "-0.08 0.02 0.00", "O#11": "-0.31 -0.40 -0.09", "O#12": "0.13 -0.19 0.07", "O#13": "-0.08 0.21 0.35"}, "changes_of_bonds_with_those_moves": {"Si#2–O#3": 1.44, "Si#2–O#5": -0.68, "Si#2–O#7": 0.33, "Si#2–O#12": 0.11, "Si#1–O#4": -0.37, "Si#1–O#8": -0.6, "Si#1–O#9": -0.15, "Si#1–O#11": -0.33}, "isotopes_in_r²SCAN": [{"change": "³⁰Si in place of ²⁸Si at Si#2 and Si#1", "wavenumber_cm⁻¹": 793, "shift_cm⁻¹": -2.1}, {"change": "¹⁸O in place of ¹⁶O at O#3", "no_value": "It then mixes with other modes, or no longer counts as local."}], "by_method_with_96_sites_and_one_k_point_cm⁻¹": {"r²SCAN": 815, "HSE06": 815, "PBEsol": 777, "RPBE": 798}, "methods'_range_as_%_of_their_mean": 4.7}, {"r²SCAN_wavenumber_cm⁻¹": 793, "degeneracy": 1, "lies": "1% above the host's phonon bands, but so near them that the longest longitudinal optical waves, which the cell lacks, may reach it", "motion": "It's mostly a motion of other atoms, with under a tenth of its kinetic energy on Si#2 and Si#1.", "shares_of_its_kinetic_energy": {"O#11": 0.19, "O#8": 0.18, "O#4": 0.16, "O#13": 0.11, "O#3": 0.05, "Si#2": 0.03, "O#6": 0.03, "Si#1": 0.03}, "moves_for_a_longest_of_1": {"Si#1": "0.17 -0.20 0.11", "Si#2": "0.17 0.24 0.01", "O#3": "-0.33 -0.36 -0.12", "O#4": "-0.61 0.63 -0.28", "O#5": "0.04 -0.18 0.15", "O#6": "-0.01 0.28 0.26", "O#7": "-0.06 -0.11 0.07", "O#8": "-0.29 -0.75 -0.56", "O#9": "-0.16 -0.08 0.11", "O#10": "-0.11 0.04 -0.07", "O#11": "0.62 0.77 0.14", "O#12": "0.02 0.02 -0.08", "O#13": "-0.06 0.44 0.62"}, "changes_of_bonds_with_those_moves": {"Si#2–O#3": 0.77, "Si#2–O#5": -0.4, "Si#2–O#7": 0.12, "Si#1–O#4": 1.19, "Si#1–O#6": 0.29, "Si#1–O#8": 0.74, "Si#1–O#9": 0.15, "Si#1–O#11": 0.76}, "isotopes_in_r²SCAN": [{"change": "³⁰Si in place of ²⁸Si at Si#2 and Si#1", "no_value": "It then mixes with other modes, or no longer counts as local."}], "by_method_with_96_sites_and_one_k_point_cm⁻¹": {"r²SCAN": 806, "HSE06": 808, "PBEsol": 785, "RPBE": 789}, "methods'_range_as_%_of_their_mean": 2.8}], "modes_above_the_bands_on_the_defect's_other_atoms": [{"r²SCAN_wavenumber_cm⁻¹": 817, "atom_with_the_largest_share": "O (46%), 3.0 Å from the nearest light atom, with Hf at 1.97 Å, Zr at 1.98 Å, Zr at 2.09 Å, O at 2.44 Å and O at 2.46 Å"}], "light_atoms_in_r²SCAN": [{"atom": "Si#2", "neighbours_Å": {"O#3": 1.697, "O#5": 1.713, "O#7": 1.764, "O#10": 1.849, "O#12": 1.866}, "principal_axes": [{"axis": "-0.13 -0.61 0.78", "force_constant_eV/Å²": 32.8, "own_wavenumber_cm⁻¹": 565, "quartiles_cm⁻¹": [400, 540, 690]}, {"axis": "0.57 0.60 0.56", "force_constant_eV/Å²": 27.8, "own_wavenumber_cm⁻¹": 520, "quartiles_cm⁻¹": [290, 470, 620]}, {"axis": "0.81 -0.52 -0.27", "force_constant_eV/Å²": 15.3, "own_wavenumber_cm⁻¹": 385, "quartiles_cm⁻¹": [270, 360, 430]}]}, {"atom": "Si#1", "neighbours_Å": {"O#4": 1.711, "O#6": 1.763, "O#8": 1.768, "O#9": 1.819, "O#11": 1.857}, "principal_axes": [{"axis": "-0.03 0.56 0.83", "force_constant_eV/Å²": 28.3, "own_wavenumber_cm⁻¹": 525, "quartiles_cm⁻¹": [410, 530, 620]}, {"axis": "-0.59 0.66 -0.47", "force_constant_eV/Å²": 25.1, "own_wavenumber_cm⁻¹": 494, "quartiles_cm⁻¹": [260, 450, 620]}, {"axis": "0.81 0.50 -0.32", "force_constant_eV/Å²": 17.6, "own_wavenumber_cm⁻¹": 413, "quartiles_cm⁻¹": [310, 390, 450]}]}], "bonds_by_method_with_96_sites_and_one_k_point_Å": {"mean from Si#2 to O#3, O#5 and O#7": {"r²SCAN": 1.724, "HSE06": 1.723, "PBEsol": 1.738, "RPBE": 1.737}, "mean from Si#1 to O#4, O#6 and O#8": {"r²SCAN": 1.735, "HSE06": 1.732, "PBEsol": 1.751, "RPBE": 1.756}}, "host_crystal": {"primitive_cell_Å": ["0.0000 5.0511 0.0000", "-0.0077 0.0000 5.0781", "5.2654 0.0000 -0.0080"], "supercell_matrices": {"144 sites": [[-2, 1, -1], [1, -2, -1], [-1, -2, 1]], "96 sites": [[0, 0, 2], [1, 2, 0], [-2, 0, 1]]}}, "run_times": ["r²SCAN relaxation, force constants and local modes, in VASP, in the small cell (96 atoms): 14,170 s on 16 vCPUs (Intel Xeon).", "r²SCAN relaxation, force constants and local modes, in VASP, in the main cell (144 atoms): 14,464 s on 32 vCPUs (Intel Xeon).", "r²SCAN relaxation and displacements, in VASP, in the small cell (96 atoms): 2,752 s on 16 vCPUs (AMD EPYC).", "HSE06 relaxation and displacements, in VASP, in the small cell (96 atoms): 10,651 s on 32 vCPUs (Intel Xeon).", "PBEsol relaxation and displacements, in VASP, in the small cell (96 atoms): 1,542 s on 16 vCPUs (AMD EPYC).", "RPBE relaxation and displacements, in VASP, in the small cell (96 atoms): 2,289 s on 16 vCPUs (AMD EPYC).", "r²SCAN single point at another spin, in VASP, in the small cell (96 atoms): 434 s on 16 vCPUs (AMD EPYC)."]}